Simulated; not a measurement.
{"film": "amorphous In–Ga–Zn oxide (In:Ga:Zn = 2:3:1)", "defect": "one H in an oxygen vacancy", "series": "Single H atoms in oxygen vacancies in amorphous In–Ga–Zn oxide (In:Ga:Zn = 2:3:1), from site to site", "method": "Plane-wave PAW DFT in our DFT code, at the one k-point (¼, ¼, ¼) and at the film's own fixed lattice. r²SCAN found the structures, with the middle of a smooth cutoff at 330 eV in the searches and then at 540 eV. HSE06, DD-PBE0 and HISS are single points at those structures, at 510 eV. DD-PBE0 has 1/ε∞ = 0.282 of exact exchange, by the film's calculated ε∞, and HISS is a double range-separated hybrid. An even number of electrons was relaxed without spin, and then tested for a lower magnetic state in r²SCAN, but in the hybrids only at saddles with a narrow gap. \"HSE06, relaxed\" is no single point, but has each structure converged again in HSE06. At each charge DFT relaxed starting structures about the site, and for a full shell that stayed there a learned potential proposed more. The lowest form at the site was taken, which needn't be the lowest in the cell. Where hops were searched, it then settled, step by step, into any lower minimum that it reaches with its electrons kept, either over less than 0.2 eV or, if that minimum is no hop away, by a way no higher than its lowest hop. Values are for the settled form unless they say otherwise. Only forms with the H on metal were searched, and a hydroxyl beside trapped electrons may lie lower. Further electrons count as the defect's if a metal within 4.2 Å of the H has a good share of them, so their trap may be a new bond beside it. Some starts at −1 moved metals or an O by 1 to 3 Å to make room for one, and how fast such a form arises is unknown. The learned potential followed up only the first round of those starts, and only where that gave a new or lower form. A hop moves an O or H by over 1.5 Å to another site, or changes what an H is bonded to. It keeps any trapped electrons at every minimum and saddle on its way, and in r²SCAN has a barrier back of at least 0.15 eV. Its barrier is r²SCAN's highest saddle over the start, with no zero-point energy or correction for images. Where it has several, those within 0.1 eV of that one were tested too, and some lower ones, as where its prefactor is large. Its rate adds the waiting time over any of them that lengthens the wait by a quarter or more in some method. An untested one may still be the slowest. A rate is along that one way, and counts no time in any minimum but the start. A hop's end may fall further. A single hop may be undone, so these aren't the activation energies of diffusion. Climbing-image nudged elastic bands (NEBs) ran towards the likeliest neighbouring minima. A saddle was sought at each hump, and any that converged was relaxed down both sides, until saddles, or NEBs with no hump, joined the two ends, or a few rounds had run. The lowest hops found are given, with each sort of end in turn. Rates are from harmonic transition-state theory with quantum modes and no thermal expansion, times Skodje and Truhlar's tunnelling factor for a parabolic barrier. A prefactor is one saddle's rate divided by exp(−barrier/kT), so it includes the zero-point energy, which the barrier leaves out. Every method's rate has r²SCAN's prefactor, in which any other mode within 15 cm⁻¹ of zero counts as 15. The modes are the whole cell's, at the lower cutoff. Structures and charges are r²SCAN's. In, Ga and Zn count as bonded to O within 2.65, 2.35 and 2.5 Å, and to H within 2.45, 2.2 and 2.25. A bond to O is broken or made if it passes that by 0.15 Å on both sides. Coordinates are in Å from the O, the vacant site, the H or the middle of two H.", "film's_making": "The film is modelled by 8 cubic, periodic and stoichiometric cells of 174 atoms, with no surface and no hydrogen of their own. A learned potential cooled each from a melt, at 10 K/ps from 1,900 to 700 K, at no pressure. r²SCAN relaxed the cells to zero pressure, though a cube keeps a shear stress of about 1 GPa, and aged them: it put a vacancy (neutral, and +2) or a proton at each O, or a hydride beside each metal atom, relaxed, undid that and relaxed again, and kept any form that was over 0.04 eV lower with no O–O or metal–metal bond. A wider search can still find lower ones. A sputtered or ALD film isn't made so, and its structure may differ.", "known_errors": "At 34 sites r²SCAN's search was repeated with twice the effort and another seed. Of their 50 lowest barriers, 37 stayed within 0.05 eV. The rest moved by a median of 24%, and three several-fold, mostly as the defect began in another form. At the full cutoff and with opposite finite differences, 12 hops' r²SCAN prefactors moved by 0.08 of a decade (root mean square; 20%), but the harmonic approximation itself wasn't tested. Converged again in cells eight times as large, in r²SCAN at the lower cutoff, 61 barriers moved by 0.10 eV (root mean square; 12% of their mean), and most where the defect rearranges the film widely. Nine more had saddles whose filled level lay over r²SCAN's conduction edge or within 0.3 eV of it, and at least four of those ionised. Even with their electrons kept at the defect, the nine fell by 25% on average (17% in HSE06 at those structures), and two by over 75%. At the same structures, 31 r²SCAN barriers differed in VASP by 0.05 eV (root mean square; 6%). Against the RPA at the same structures, 36 barriers of defects with H were on average 12% lower in r²SCAN, and 7 to 8% in HSE06 and DD-PBE0, while HISS's scattered by 12%. For 24 of bare vacancies, the root mean square difference was 5% in HSE06 and DD-PBE0, 10% in r²SCAN and 14% in HISS.", "lab_check": "We found no measured barrier or rate that is known to be this defect's, so these values are unchecked. Models of films' anneals and transistors' drift that were built on like calculations have missed their tests against measurements.", "cell": {"atoms": "In24 Ga36 Zn12 O102", "side_Å": 13.13, "film's_density_g/cm³": 5.81}, "site": "cell 6, site 116 (Ga2Zn), an O that was chosen at random, apart from its cell's others", "charges": [{"charge": "+1", "start": {"vacant_O_site_in_the_perfect_film": {"its_metals_(and_how_many_O_each_has)": "Ga at 1.82 Å (4 O), Ga at 1.84 Å (4 O), Zn at 2.04 Å (4 O)", "Bader_charge_e": -1.31, "electron's_potential_energy_over_the_mean_at_O_eV": -0.52}, "hydrogen_is": "H on metal", "hydrogen": [{"nearest_O_Å": 2.514, "its_metals": "Ga at 1.61 Å (3 O), Zn at 2.03 Å (4 O)", "Bader_charge_e": -0.44}]}, "search": "82 relaxations at neighbouring places, 40 NEBs and 51 saddles", "ionising": "It can give electrons to the conduction band, as it becomes a hydroxyl. In r²SCAN the lowest such way found has its top 1.83 eV over the start. That is only an upper bound, and has no rate, since the band lies well over its true edge at this k-point.", "hops": [{"hop": "H moves among the metals", "saddles_on_the_way": 5, "H_moves_Å": [3.44], "film's_change": {"furthest_move": "Zn by 2.13 Å", "move_over_0.5_Å": "3 Zn, 3 O and 2 Ga", "bonds_broken": "2 In–O and 5 Zn–O", "bonds_made": "2 In–O and 5 Zn–O"}, "saddle": {"its_unstable_mode_moves_most": "H", "hydrogen": [{"nearest_O_Å": 2.625, "its_metals": "Ga at 1.56 Å (3 O)", "Bader_charge_e": -0.36}], "atoms_within_3.5_Å_of_the_moving_H_xyz": "H 0.00 0.00 0.00; Ga 1.35 -0.13 0.77; O 0.47 -0.59 2.52; O 2.48 0.91 -0.30; Ga -1.22 -1.30 2.34; O -0.18 2.94 -0.02; O 2.22 -1.76 1.14; Zn 1.75 2.62 -0.54; O -1.68 -2.56 1.04; O -0.02 1.58 -2.89; O -2.73 -0.39 1.86; Zn -0.64 2.69 1.87; O -3.10 -0.91 -0.92", "imaginary_wavenumber_cm⁻¹": 91}, "end": {"hydrogen_is": "H on metal", "hydrogen": [{"nearest_O_Å": 2.451, "its_metals": "Ga at 1.55 Å (3 O)", "Bader_charge_e": -0.37}]}, "end_over_the_start_eV": {"r²SCAN": -0.59, "HSE06": -0.61, "DD-PBE0": -0.63, "HISS": -0.73, "HSE06, relaxed": -0.6}, "barrier_eV": {"r²SCAN": 0.78, "HSE06": 1.0, "DD-PBE0": 1.01, "HISS": 1.13, "HSE06, relaxed": 1.01}, "barrier's_range_across_methods": {"eV": 0.34, "percent_of_their_mean": 35}, "zero-point_change_eV": -0.02, "other_saddles_that_slow_it": [{"over_r²SCAN's_highest_eV": {"r²SCAN": -0.05, "HSE06": -0.15, "DD-PBE0": -0.17, "HISS": -0.17}, "imaginary_wavenumber_cm⁻¹": 114, "zero-point_change_eV": 0.01, "prefactor_THz": {"100 °C": 0.52, "250 °C": 0.55, "400 °C": 0.56}}], "rates": {"100 °C": {"prefactor_THz": 4.6, "log10_of_the_rate_per_second": {"r²SCAN": 1.6, "HSE06": -0.9, "DD-PBE0": -1.0, "HISS": -2.6, "HSE06, relaxed": -1.1}, "range_in_decades": 4.2, "H's_rate_over_D's": 1.0}, "250 °C": {"prefactor_THz": 4.6, "log10_of_the_rate_per_second": {"r²SCAN": 4.5, "HSE06": 2.9, "DD-PBE0": 2.8, "HISS": 1.7, "HSE06, relaxed": 2.8}, "range_in_decades": 2.8, "H's_rate_over_D's": 1.0}, "400 °C": {"prefactor_THz": 4.7, "log10_of_the_rate_per_second": {"r²SCAN": 6.1, "HSE06": 5.0, "DD-PBE0": 4.9, "HISS": 4.1, "HSE06, relaxed": 4.9}, "range_in_decades": 2.1, "H's_rate_over_D's": 1.0}}, "notes": ["Its rates, and H's over D's (in r²SCAN), count the other saddle given too, while the barrier and the prefactor beside them are those of r²SCAN's highest alone. A height over it is from single points at both saddles, as the search left them, with spin tested only at a narrow gap. Relaxed HSE06 takes HSE06's."]}, {"hop": "H moves among the metals", "saddles_on_the_way": 3, "H_moves_Å": [1.57], "film's_change": {"furthest_move": "Zn by 2.06 Å", "move_over_0.5_Å": "2 Zn and 4 O", "bonds_broken": "2 In–O and 4 Zn–O", "bonds_made": "1 In–O and 5 Zn–O"}, "saddle": {"its_unstable_mode_moves_most": "O", "hydrogen": [{"nearest_O_Å": 2.38, "its_metals": "Ga at 1.67 Å (4 O), In at 2.13 Å (5 O)", "Bader_charge_e": -0.49}], "moving_O's_metals": "Ga at 1.79 Å (4 O), Ga at 1.83 Å (4 O)", "atoms_within_3.5_Å_of_the_moving_O_xyz": "O 0.00 0.00 0.00; Ga -0.96 -1.05 1.07; Ga 1.63 0.28 0.80; H 0.81 0.34 2.26; O 2.60 1.10 -0.55; O 2.46 -1.43 1.09; O -2.71 -0.48 1.42; O -1.75 -2.58 0.34; Zn -0.53 2.80 1.35; O -0.09 3.14 -0.51; O -0.22 -1.88 2.55; Zn 1.82 2.77 -0.98", "imaginary_wavenumber_cm⁻¹": 87}, "end": {"hydrogen_is": "H on metal", "hydrogen": [{"nearest_O_Å": 2.297, "its_metals": "Ga at 1.74 Å (4 O), Ga at 1.94 Å (4 O), In at 2.07 Å (5 O)", "Bader_charge_e": -0.51}]}, "end_over_the_start_eV": {"r²SCAN": 0.52, "HSE06": 0.55, "DD-PBE0": 0.54, "HISS": 0.6, "HSE06, relaxed": 0.55}, "barrier_eV": {"r²SCAN": 0.89, "HSE06": 0.88, "DD-PBE0": 0.85, "HISS": 0.84, "HSE06, relaxed": 0.9}, "barrier's_range_across_methods": {"eV": 0.06, "percent_of_their_mean": 7}, "zero-point_change_eV": 0.05, "rates": {"100 °C": {"prefactor_THz": 1.3, "log10_of_the_rate_per_second": {"r²SCAN": 0.0, "HSE06": 0.2, "DD-PBE0": 0.6, "HISS": 0.8, "HSE06, relaxed": 0.0}, "range_in_decades": 0.9, "H's_rate_over_D's": 0.9}, "250 °C": {"prefactor_THz": 1.8, "log10_of_the_rate_per_second": {"r²SCAN": 3.6, "HSE06": 3.8, "DD-PBE0": 4.0, "HISS": 4.2, "HSE06, relaxed": 3.6}, "range_in_decades": 0.6, "H's_rate_over_D's": 1.0}, "400 °C": {"prefactor_THz": 2.1, "log10_of_the_rate_per_second": {"r²SCAN": 5.6, "HSE06": 5.7, "DD-PBE0": 5.9, "HISS": 6.1, "HSE06, relaxed": 5.6}, "range_in_decades": 0.5, "H's_rate_over_D's": 1.0}}}, {"hop": "from H on metal to a hydroxyl", "saddles_on_the_way": 5, "H_moves_Å": [2.27], "film's_change": {"furthest_move": "Zn by 2.16 Å", "move_over_0.5_Å": "3 Zn, 5 O and 1 Ga", "bonds_broken": "1 In–O, 4 Ga–O and 5 Zn–O", "bonds_made": "5 In–O, 1 Ga–O and 4 Zn–O"}, "saddle": {"its_unstable_mode_moves_most": "H", "hydrogen": [{"nearest_O_Å": 1.601, "its_metals": "Ga at 1.84 Å (3 O), Ga at 2.02 Å (3 O)", "Bader_charge_e": -0.11}], "atoms_within_3.5_Å_of_the_moving_H_xyz": "H 0.00 0.00 0.00; O -0.12 1.51 -0.51; Ga 1.47 -1.06 -0.27; Ga -0.77 -1.58 1.00; Zn -0.40 2.18 1.26; O 2.60 0.26 -0.86; O -2.49 -0.96 1.27; Zn 1.90 2.05 -1.06; O 1.29 -2.76 -0.95; O 0.02 -2.35 2.46; In -1.00 2.18 -2.41; O -1.52 -3.09 0.26; O 2.69 -1.89 1.07", "imaginary_wavenumber_cm⁻¹": 1090}, "end": {"hydrogen_is": "a hydroxyl", "hydrogen": [{"nearest_O_Å": 0.968, "next_O_Å": 3.03, "between_those_O_Å": 3.1, "nearest_O's_metals": "Zn at 1.94 Å (4 O), In at 2.20 Å (5 O)", "Bader_charge_e": 0.57}], "trapped_electrons": {"in_a_bond_whose_level_is_mixed_with_r²SCAN's_highest_valence_state,_or_lies_under_it": "Ga with 3 O (and gains 0.60 e), Ga with 3 O (and gains 0.63 e)", "closest_of_those_metals": "Ga–Ga at 2.47 Å, against 2.96 in the perfect film"}}, "end_over_the_start_eV": {"r²SCAN": -0.19, "HSE06": -0.22, "DD-PBE0": -0.22, "HISS": -0.2, "HSE06, relaxed": -0.21}, "barrier_eV": {"r²SCAN": 1.35, "HSE06": 1.47, "DD-PBE0": 1.51, "HISS": 1.65, "HSE06, relaxed": 1.46}, "barrier's_range_across_methods": {"eV": 0.29, "percent_of_their_mean": 20}, "zero-point_change_eV": -0.08, "rates": {"100 °C": {"prefactor_THz": 74.0, "log10_of_the_rate_per_second": {"r²SCAN": -4.4, "HSE06": -6.0, "DD-PBE0": -6.5, "HISS": -8.4, "HSE06, relaxed": -5.8}, "range_in_decades": 3.9, "H's_rate_over_D's": 3.0}, "250 °C": {"prefactor_THz": 31.0, "log10_of_the_rate_per_second": {"r²SCAN": 0.5, "HSE06": -0.7, "DD-PBE0": -1.1, "HISS": -2.4, "HSE06, relaxed": -0.6}, "range_in_decades": 2.8, "H's_rate_over_D's": 2.0}, "400 °C": {"prefactor_THz": 22.0, "log10_of_the_rate_per_second": {"r²SCAN": 3.2, "HSE06": 2.3, "DD-PBE0": 2.0, "HISS": 1.0, "HSE06, relaxed": 2.4}, "range_in_decades": 2.2, "H's_rate_over_D's": 1.7}}}]}], "note_on_the_runs": "A run of rough relaxations has up to four, with the time of all and the steps of the longest.", "run_times": ["rough r²SCAN relaxations of a search, in our DFT code, 31 runs (174 atoms): 393 to 3,638 s each on 4 vCPUs (AMD EPYC, Intel Xeon).", "rough r²SCAN bands, with their saddles and descents, in our DFT code, 40 runs (174 atoms): 193 to 8,516 s each on 4 vCPUs (AMD EPYC, Intel Xeon).", "r²SCAN saddle search and single point, in our DFT code, 4 runs (174 atoms): 274 to 1,495 s each on 8 vCPUs (AMD EPYC, Intel Xeon).", "single points in HSE06, DD-PBE0, HISS, with the search for lower states, in our DFT code, 6 runs (174 atoms): 839 to 1,975 s each on 16 vCPUs (AMD EPYC, Intel Xeon).", "HSE06 saddle search and single point, in our DFT code, 3 runs (174 atoms): 1,898 to 11,000 s each on 16 vCPUs (Intel Xeon).", "r²SCAN relaxation and single point, in our DFT code, 3 runs (174 atoms): 380 to 443 s each on 8 vCPUs (Intel Xeon).", "HSE06 relaxation and single point, in our DFT code, 3 runs (174 atoms): 459 to 767 s each on 16 vCPUs (AMD EPYC).", "the whole cell's rough r²SCAN force constants, by finite differences, in our DFT code, 5 runs (174 atoms): 224 to 346 s each on one H100.", "single points in r²SCAN, HSE06, DD-PBE0, HISS, with the search for lower states, in our DFT code, 2 runs (174 atoms): 43 to 47 s each on one H100."]}